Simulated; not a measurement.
{"formula": "Lu5Ru2O12", "space_group": "C2/m", "property": "a calculation that gave no result", "of": {"calculation": "the electrons' response", "settings": {"functional": "hse06"}}, "method": {"name": "the electrons' response in HSE06, for the crystal as relaxed in r²SCAN", "program": "dft"}, "notes": ["The remaining notes are on the crystal's structure and ground state.", "r²SCAN can choose the wrong magnetic order, or give one to a crystal that really has none."], "caution": "The crystal's structure or ground state is in some doubt; see the notes after the results.", "structure": {"cell": {"a": 12.175, "b": 5.56, "c": 7.276, "beta": 107.69}, "sites": [["Lu", "2a", 0, 0, 0], ["Lu", "4i", 0.3015, 0, 0.1411], ["Lu", "4i", 0.3128, 0, 0.6732], ["Ru", "4h", 0, 0.2207, 0.5], ["O", "4i", 0.0018, 0, 0.2952], ["O", "4i", 0.4988, 0, 0.3203], ["O", "8j", 0.1524, 0.252, 0.072], ["O", "8j", 0.1669, 0.2515, 0.5865]], "relaxed_in": "r²SCAN", "starting_structure": "a guess, made by putting other elements into another crystal's structure, and relaxing or resizing it with learned potentials"}, "ground_state": {"method": "r²SCAN", "program": "dft", "energy_above_hull_meV_per_atom": 0, "magnetic_order": "antiferromagnetic"}, "notes_on_the_results": {"notes": ["The hybrid's run starts from a semilocal one with whole bands filled, and that did not reach self-consistency, as can happen where it has no gap.", "The remaining notes are on the crystal's structure and ground state.", "Without a U, the gap in r²SCAN of a compound with moments on an open d shell can be several times too narrow.", "The ground state leaves out spin–orbit coupling, which is strong on Ru, and can change or remove the moments, and with them the order and any gap."]}, "run_times": {"this_calculation": ["HSE06 single point (38 atoms, 18 k-points, spin-polarised): 1.7 min on 16 vCPUs (AMD EPYC).", "HSE06 DFPT permittivity and Born charges with their ground state, with its SCF unconverged, 2 runs (38 atoms, 18 k-points, spin-polarised): 6.2 to 8.9 min each on 32 vCPUs (AMD EPYC).", "Together these used 8.5 vCPU-hours."]}}